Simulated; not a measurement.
{"formula": "Cs2NaScP2", "space_group": "Ibam", "property": "effective masses", "method": {"name": "r²SCAN+rVV10 without spin–orbit coupling or phonons, as the bare bands' conductivity masses, averaged over each edge's carriers at 300 K", "program": "The DFT code and BoltzTraP2 26.3.1", "known_error": "In our tests against HSE06 with spin–orbit coupling, r²SCAN's mean masses were 8% off for the electrons of 12 semiconductors and 13% off for the holes of nine, which were mostly too light."}, "notes": ["A carrier's mass is the harmonic mean over directions.", "The distance to the next band is the least at one k-point, among the states within 0.1 eV of the edge.", "Coordinates of k are in the reciprocal axes of the conventional cell.", "The remaining notes are on the crystal's structure and ground state.", "The gap in r²SCAN+rVV10 is typically 20 to 30% too narrow, by our tests."], "structure": {"cell": {"a": 6.864, "b": 15.968, "c": 6.73}, "sites": [["Cs", "8j", 0.2123, 0.182, 0], ["Na", "4a", 0, 0, 0.25], ["Sc", "4b", 0.5, 0, 0.25], ["P", "8j", 0.2094, 0.4147, 0]], "relaxed_in": "r²SCAN+rVV10", "starting_structure": "a guess, made by putting other elements into another crystal's structure, and relaxing or resizing it with learned potentials"}, "values": {"electron_mass_mₑ": 0.54, "electron_masses_by_direction_mₑ": {"along c": 0.32, "along a": 0.63, "along b": 1.1}, "electron_density_of_states_mass_mₑ": 0.6, "effective_density_of_conduction_states_at_300_K_per_cm3": 1.2e+19, "conduction_bottom_at": "Γ", "distance_to_the_next_conduction_band_eV": 0.42, "hole_mass_mₑ": 1.3, "hole_masses_by_direction_mₑ": {"along c": 0.71, "along a": 1.2, "along b": 35}, "hole_density_of_states_mass_mₑ": 2.5, "effective_density_of_valence_states_at_300_K_per_cm3": 9.8e+19, "valence_top_at": "near k = (0.51, 0, 0)", "distance_to_the_next_valence_band_eV": 0.47}, "ground_state": {"method": "r²SCAN+rVV10", "program": "dft", "energy_above_hull_meV_per_atom": 0, "magnetic_order": "none"}, "run_times": {"this_property": ["r²SCAN+rVV10 single point with band energies, 6 runs (12 atoms, 32 k-points): from 8 s (bands at 54 k-points) to 17 s (bands at 320 k-points) on 16 vCPUs (AMD EPYC), summing to 73 s.", "r²SCAN+rVV10 single point with band energies (12 atoms, 32 k-points, bands at 1 k-point): 7 s on 4 vCPUs (AMD EPYC).", "BoltzTraP2, band interpolation and Boltzmann transport (12 atoms, 3 bands, 437 irreducible k-points): 7 s on 4 vCPUs (Intel Xeon).", "Together these used 20 vCPU-minutes."]}}